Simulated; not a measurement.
{"material": "amorphous Sb₂₄Ge₁₇Si₁₅Se₄₄", "family": "chalcogenide glasses", "design": {"Ge": 17, "As": 0, "Sb": 24, "Si": 15, "Ga": 0, "chalcogens": {"Se": 100}}, "nominal_atomic_percent": {"Sb": 24, "Ge": 17, "Si": 15, "Se": 44.0}, "method": "One small cell of this glass, which a learned potential quenched from the melt. r²SCAN-D3 in the DFT code relaxed the atoms without spin, in a cell whose volume the potential had set, and HSE06 was run on the result. A gap lies between a cell's highest filled and lowest empty levels at Γ. The gap without tail states leaves about four orbitals per hundred atoms out of each band. The formation energy is from the elements' crystals, with no correction. The quench is many orders of magnitude faster than any real melt's, and the glass has no hydrogen or pores, so a deposited film may be denser or lighter. This composition may crystallise or unmix when it is really melted. In tests r²SCAN-D3 lowered the potential's resting cells by 20 to 75 meV/atom, so the potential's structures are approximate.", "check_against_measurements": "None of these values has been checked against measurements.", "atoms_in_the_cell": {"Ge": 13, "Sb": 18, "Se": 34, "Si": 12}, "shows_crystalline_order": false, "formation_energy_ev_per_atom": -0.131, "r2scan_gap_ev": 0.668, "r2scan_gap_without_tail_states_ev": 1.215, "hse06_gap_ev": 0.915, "hse06_gap_without_tail_states_ev": 1.547, "relaxation": {"converged": true, "steps": 28, "energy_change_ev": -2.795, "largest_force_left_ev_per_angstrom": 0.041}, "structure_from_the_learned_potential": {"cubic_cell_side_angstrom": 13.266, "positions_angstrom": {"Ge": [[1.101, 12.381, 12.381], [7.595, 10.603, 3.049], [3.436, 1.029, 1.773], [10.48, 11.711, 0.307], [11.796, 2.135, 12.871], [9.666, 10.004, 4.289], [2.851, 5.177, 4.319], [12.03, 13.031, 12.14], [8.289, 7.256, 2.535], [2.038, 12.12, 10.133], [8.342, 6.66, 10.313], [0.92, 10.391, 0.486], [6.018, 12.487, 3.269]], "Sb": [[4.64, 12.786, 5.536], [2.595, 3.028, 6.068], [2.328, 0.746, 4.282], [2.348, 10.525, 2.864], [3.885, 10.025, 5.293], [12.629, 12.639, 6.033], [11.781, 9.518, 1.059], [6.85, 4.635, 11.405], [5.573, 4.792, 1.219], [6.073, 8.511, 3.734], [11.882, 11.259, 3.481], [13.252, 3.696, 7.245], [10.364, 6.416, 12.154], [6.239, 8.39, 10.282], [4.917, 2.706, 7.989], [6.925, 10.853, 7.696], [4.344, 11.847, 1.281], [7.926, 10.734, 0.369]], "Se": [[7.592, 10.559, 10.201], [2.52, 4.744, 0.59], [9.304, 6.486, 8.121], [5.157, 8.238, 1.285], [12.795, 2.57, 1.772], [9.957, 12.987, 9.074], [9.423, 2.253, 13.0], [2.083, 8.586, 12.734], [11.812, 2.054, 5.678], [12.061, 10.063, 9.881], [7.031, 1.363, 2.785], [3.588, 3.415, 10.139], [6.067, 1.452, 12.417], [2.99, 6.903, 6.033], [0.464, 0.229, 8.862], [5.178, 4.884, 3.832], [0.095, 9.339, 6.234], [12.761, 5.611, 5.554], [8.656, 4.073, 5.28], [12.664, 4.197, 11.844], [5.953, 8.481, 7.691], [2.545, 10.11, 8.975], [8.664, 0.291, 5.723], [8.251, 4.798, 1.998], [4.211, 13.05, 9.869], [8.622, 8.114, 0.248], [5.916, 5.105, 7.665], [10.476, 13.039, 2.311], [9.463, 10.104, 6.792], [12.977, 6.298, 1.936], [0.511, 7.058, 8.876], [2.222, 1.349, 12.821], [9.006, 2.838, 8.516], [10.136, 7.662, 3.977]], "Si": [[10.18, 12.303, 6.908], [8.15, 4.651, 7.433], [2.91, 8.307, 1.577], [11.989, 12.367, 9.865], [9.572, 2.308, 6.363], [8.864, 4.464, 13.032], [1.987, 6.241, 2.261], [0.468, 9.317, 8.501], [0.787, 7.138, 6.611], [0.21, 4.439, 0.709], [4.033, 1.521, 11.322], [5.5, 2.16, 1.298]]}}, "structure_relaxed_by_dft": {"cubic_cell_side_angstrom": 13.266, "positions_angstrom": {"Ge": [[1.141, 12.302, 12.426], [7.796, 10.506, 2.935], [3.737, 0.822, 1.617], [10.711, 11.702, 0.329], [11.862, 2.142, 12.673], [9.757, 10.042, 4.331], [3.025, 5.226, 4.409], [12.111, 13.031, 12.013], [8.279, 7.175, 2.77], [1.989, 11.875, 10.154], [8.049, 6.74, 10.423], [1.042, 10.344, 0.678], [6.284, 12.455, 3.044]], "Sb": [[4.851, 0.011, 5.131], [2.511, 3.115, 5.951], [2.36, 0.78, 3.932], [2.418, 10.643, 2.984], [4.329, 10.533, 5.718], [12.126, 0.046, 5.786], [11.892, 9.44, 0.851], [6.71, 4.589, 11.261], [5.787, 4.793, 1.183], [6.16, 8.78, 4.213], [12.023, 11.273, 3.595], [0.366, 3.722, 7.544], [10.239, 6.738, 12.004], [6.436, 8.793, 10.895], [4.798, 2.68, 7.832], [6.566, 10.932, 7.655], [4.547, 11.546, 1.21], [8.168, 10.815, 13.225]], "Se": [[8.154, 10.658, 10.487], [2.673, 4.683, 0.674], [8.83, 6.768, 8.114], [5.262, 8.268, 1.763], [12.779, 2.427, 1.624], [10.011, 13.196, 9.075], [9.556, 2.412, 12.365], [2.385, 8.579, 12.981], [11.076, 2.316, 5.082], [11.797, 9.943, 9.967], [7.436, 1.124, 2.115], [3.225, 3.023, 9.918], [6.051, 1.253, 12.148], [2.937, 7.117, 5.919], [0.524, 12.861, 8.52], [5.246, 4.59, 3.928], [0.029, 9.248, 6.487], [12.794, 5.383, 5.709], [8.244, 4.298, 5.331], [12.94, 4.107, 11.775], [5.629, 8.745, 8.402], [2.341, 9.641, 9.564], [8.125, 0.432, 5.967], [8.424, 4.68, 1.788], [4.22, 12.642, 9.903], [8.538, 8.083, 0.304], [5.569, 5.141, 7.785], [10.642, 13.043, 2.348], [9.244, 10.318, 6.829], [13.069, 6.081, 1.993], [0.544, 6.821, 8.958], [2.309, 1.22, 12.824], [8.827, 3.024, 8.513], [10.252, 7.707, 4.1]], "Si": [[9.892, 12.553, 6.865], [7.831, 4.837, 7.523], [2.992, 8.286, 1.903], [11.954, 12.244, 9.75], [9.181, 2.477, 6.293], [8.841, 4.583, 12.698], [2.075, 6.125, 2.383], [0.293, 9.098, 8.759], [0.755, 7.028, 6.668], [0.386, 4.303, 0.673], [4.01, 1.27, 11.143], [5.686, 2.118, 1.025]]}}, "run_times": ["a learned potential's quench at 0.5 K/ps in LAMMPS, 4 melts to a run, 4 runs (400 atoms): 5,341 to 5,371 s each on 4 vCPUs (AMD EPYC).", "a learned potential's quench of 6 small cells in LAMMPS (82 atoms): 183 s on 4 vCPUs (Intel Xeon).", "r²SCAN-D3 relaxation, 6 runs (77 to 82 atoms): 78 to 190 s each on 16 vCPUs (AMD EPYC).", "r²SCAN-D3 single point, 6 runs (77 to 82 atoms): 8 to 52 s each on 16 vCPUs (AMD EPYC, Intel Xeon).", "HSE06 single point, 6 runs (77 to 82 atoms): 22 to 113 s each on 16 vCPUs (AMD EPYC, Intel Xeon)."]}